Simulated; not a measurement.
{"series": "Reactions of Hf(N(CH3)2)3Cp in the gas: exchange at Hf–N(CH3)2", "what_changes": "the other molecule", "about": "These values are gathered from the members' own records, and the series may have further members that aren't given here. A pair of members is compared in the methods that have both. The methods disagree on it if two put it in opposite orders, each by more than any stated margin, and it's otherwise too close to tell if one is within that margin. Signs are counted likewise. A percentage is null where the mean size is within the margin. Agreement between methods doesn't show that they're right.", "quantities": [{"quantity": "the reaction's enthalpy at 298 K, in kJ/mol", "methods_and_checks": ["Single points in def2-TZVPD in PySCF, on ωB97X-D3(BJ) structures (or in a few cases ωB97X-V's) that the learned potential OrbMol-v2 proposed, with harmonic thermal terms. Each is one reaction of free molecules in the gas, which was listed by rule, and the pair may react faster in another way. Against measurements on small molecules, ωB97M-V missed three of our five marks. Its reaction enthalpies are off by 7 kJ/mol on average (8%) in 27 cases with no transition metal, which passed, and by 20 (24%) in 14 with one, which missed. Its 16 rates of abstraction are off threefold on average, which passed. Its 12 other rates are off twentyfold, and their changes between like cases by 106%, which missed. The worst are its only two of transition metals: Ti(NMe2)4 with NH3 is ten million times too slow, for no known reason, and Fe(CO)4 with H2, which changes spin, 20,000 times too fast. Its 20 activation energies are off by 7 kJ/mol (42%), which missed. In that order CCSD(T), which lacks that Ti case, is off by 6%, 16%, elevenfold, eightfold and 21%. Four more cases have no calculated rate. Nearly all the rates are of silanes and germanes, and none is of Mo, W, Ru, Rh or Ir, nor of an exchange between centres, a silylation, an addition to an oxo or a transfer of O."], "members": [{"member": "Hf(N(CH3)2)3Cp + Al(CH3)3 → Hf(N(CH3)2)2(CH3)Cp + Al(N(CH3)2)(CH3)2 (Cp is cyclopentadienyl, C5H5)", "note": "Its own record has doubts.", "ωB97M-V": -0.8, "PW6B95-D3(BJ)": 0.5, "PBE0-D3(BJ)": 1.5, "r²SCAN-D4": 0.1}, {"member": "Hf(N(CH3)2)3Cp + AlCl3 → Hf(N(CH3)2)2CpCl + Al(N(CH3)2)Cl2 (Cp is cyclopentadienyl, C5H5)", "note": "Its own record has doubts.", "ωB97M-V": -63.8, "PW6B95-D3(BJ)": -65.9, "PBE0-D3(BJ)": -65.1, "r²SCAN-D4": -64.3}, {"member": "Hf(N(CH3)2)3Cp + AlH3 → HfH(N(CH3)2)2Cp + AlH2(N(CH3)2) (Cp is cyclopentadienyl, C5H5)", "note": "Its own record has doubts.", "ωB97M-V": -13.4, "PW6B95-D3(BJ)": -12.6, "PBE0-D3(BJ)": -12.6, "r²SCAN-D4": -14.4}, {"member": "Hf(N(CH3)2)3Cp + BH3 → HfH(N(CH3)2)2Cp + BH2N(CH3)2 (Cp is cyclopentadienyl, C5H5)", "note": "Its own record has doubts.", "ωB97M-V": -82.8, "PW6B95-D3(BJ)": -85.1, "PBE0-D3(BJ)": -85.6, "r²SCAN-D4": -82.4}, {"member": "Hf(N(CH3)2)3Cp + CH3OH → Hf(N(CH3)2)2(CH3O)Cp + HN(CH3)2 (Cp is cyclopentadienyl, C5H5)", "note": "Its own record has doubts.", "ωB97M-V": -71.3, "PW6B95-D3(BJ)": -70.3, "PBE0-D3(BJ)": -69.4, "r²SCAN-D4": -73.7}, {"member": "Hf(N(CH3)2)3Cp + HCOOH → Hf(N(CH3)2)2(HCOO)Cp + HN(CH3)2 (Cp is cyclopentadienyl, C5H5)", "ωB97M-V": -106.8, "PW6B95-D3(BJ)": -105.2, "PBE0-D3(BJ)": -97.8, "r²SCAN-D4": -107.2}, {"member": "Hf(N(CH3)2)3Cp + HCl → Hf(N(CH3)2)2CpCl + HN(CH3)2 (Cp is cyclopentadienyl, C5H5)", "ωB97M-V": -114.1, "PW6B95-D3(BJ)": -117.6, "PBE0-D3(BJ)": -117.0, "r²SCAN-D4": -116.5}, {"member": "Hf(N(CH3)2)3Cp + HI → Hf(N(CH3)2)2CpI + HN(CH3)2 (Cp is cyclopentadienyl, C5H5)", "ωB97M-V": -107.7, "PW6B95-D3(BJ)": -114.4, "PBE0-D3(BJ)": -114.8, "r²SCAN-D4": -107.3}, {"member": "Hf(N(CH3)2)3Cp + N2H4 → Hf(N(CH3)2)2(NH2NH)Cp + HN(CH3)2 (Cp is cyclopentadienyl, C5H5)", "ωB97M-V": -25.3, "PW6B95-D3(BJ)": -25.5, "PBE0-D3(BJ)": -22.1, "r²SCAN-D4": -24.8}, {"member": "Hf(N(CH3)2)3Cp + Si2H6 → Hf(N(CH3)2)2(SiH3)Cp + SiH3N(CH3)2 (Cp is cyclopentadienyl, C5H5)", "ωB97M-V": 22.5, "PW6B95-D3(BJ)": 22.9, "PBE0-D3(BJ)": 24.7, "r²SCAN-D4": 30.7}, {"member": "Hf(N(CH3)2)3Cp + Si2H6 → HfH(N(CH3)2)2Cp + CH3N(CH3)SiH2SiH3 (Cp is cyclopentadienyl, C5H5)", "ωB97M-V": 43.9, "PW6B95-D3(BJ)": 47.1, "PBE0-D3(BJ)": 46.1, "r²SCAN-D4": 50.2}, {"member": "Hf(N(CH3)2)3Cp + SiH2Cl2 → Hf(N(CH3)2)2CpCl + SiH2ClN(CH3)2 (Cp is cyclopentadienyl, C5H5)", "note": "Its own record has doubts.", "ωB97M-V": -94.4, "PW6B95-D3(BJ)": -95.1, "PBE0-D3(BJ)": -94.8, "r²SCAN-D4": -93.8}, {"member": "Hf(N(CH3)2)3Cp + SiH4 → Hf(N(CH3)2)2(SiH3)Cp + HN(CH3)2 (Cp is cyclopentadienyl, C5H5)", "ωB97M-V": 75.7, "PW6B95-D3(BJ)": 67.7, "PBE0-D3(BJ)": 60.5, "r²SCAN-D4": 73.9}, {"member": "Hf(N(CH3)2)3Cp + Zn(C2H5)2 → Hf(N(CH3)2)2(C2H5)Cp + Zn(N(CH3)2)(C2H5) (Cp is cyclopentadienyl, C5H5)", "note": "Its own record has doubts.", "ωB97M-V": 65.1, "PW6B95-D3(BJ)": 65.3, "PBE0-D3(BJ)": 65.1, "r²SCAN-D4": 64.8}], "agreement": {"margin": 4.0, "all methods": {"on_each_member's_sign": {"agree": 13, "disagree": 0, "too_close_to_tell": 1}, "on_each_pair's_order": {"agree": 87, "disagree": 1, "too_close_to_tell": 3}}, "PW6B95-D3(BJ) against ωB97M-V": {"on_each_member's_sign": {"agree": 13, "disagree": 0, "too_close_to_tell": 1}, "on_each_pair's_order": {"agree": 88, "disagree": 0, "too_close_to_tell": 3}, "mean_difference": -1.07, "mean_absolute_difference_as_percent_of_the_mean_size": 3.6, "mean_absolute_difference_in_changes_between_members_as_percent_of_their_mean_size": 4.5}, "PBE0-D3(BJ) against ωB97M-V": {"on_each_member's_sign": {"agree": 13, "disagree": 0, "too_close_to_tell": 1}, "on_each_pair's_order": {"agree": 87, "disagree": 1, "too_close_to_tell": 3}, "mean_difference": -0.579, "mean_absolute_difference_as_percent_of_the_mean_size": 5.8, "mean_absolute_difference_in_changes_between_members_as_percent_of_their_mean_size": 7.5}, "r²SCAN-D4 against ωB97M-V": {"on_each_member's_sign": {"agree": 13, "disagree": 0, "too_close_to_tell": 1}, "on_each_pair's_order": {"agree": 90, "disagree": 0, "too_close_to_tell": 1}, "mean_difference": 0.607, "mean_absolute_difference_as_percent_of_the_mean_size": 2.9, "mean_absolute_difference_in_changes_between_members_as_percent_of_their_mean_size": 3.9}}}, {"quantity": "the enthalpy of the fastest path's highest saddle over the free reactants at 298 K, in kJ/mol", "methods_and_checks": ["Single points in def2-TZVPD in PySCF, on ωB97X-D3(BJ) structures (or in a few cases ωB97X-V's) that the learned potential OrbMol-v2 proposed, with harmonic thermal terms. Each is one reaction of free molecules in the gas, which was listed by rule, and the pair may react faster in another way. Against measurements on small molecules, ωB97M-V missed three of our five marks. Its reaction enthalpies are off by 7 kJ/mol on average (8%) in 27 cases with no transition metal, which passed, and by 20 (24%) in 14 with one, which missed. Its 16 rates of abstraction are off threefold on average, which passed. Its 12 other rates are off twentyfold, and their changes between like cases by 106%, which missed. The worst are its only two of transition metals: Ti(NMe2)4 with NH3 is ten million times too slow, for no known reason, and Fe(CO)4 with H2, which changes spin, 20,000 times too fast. Its 20 activation energies are off by 7 kJ/mol (42%), which missed. In that order CCSD(T), which lacks that Ti case, is off by 6%, 16%, elevenfold, eightfold and 21%. Four more cases have no calculated rate. Nearly all the rates are of silanes and germanes, and none is of Mo, W, Ru, Rh or Ir, nor of an exchange between centres, a silylation, an addition to an oxo or a transfer of O."], "members": [{"member": "Hf(N(CH3)2)3Cp + Al(CH3)3 → Hf(N(CH3)2)2(CH3)Cp + Al(N(CH3)2)(CH3)2 (Cp is cyclopentadienyl, C5H5)", "note": "Its own record has doubts.", "ωB97M-V": -24.6, "PW6B95-D3(BJ)": -28.2, "PBE0-D3(BJ)": -17.5, "r²SCAN-D4": -15.8}, {"member": "Hf(N(CH3)2)3Cp + BH3 → HfH(N(CH3)2)2Cp + BH2N(CH3)2 (Cp is cyclopentadienyl, C5H5)", "note": "Its own record has doubts.", "ωB97M-V": -121.8, "PW6B95-D3(BJ)": -130.1, "PBE0-D3(BJ)": -137.2, "r²SCAN-D4": -130.4}, {"member": "Hf(N(CH3)2)3Cp + CH3OH → Hf(N(CH3)2)2(CH3O)Cp + HN(CH3)2 (Cp is cyclopentadienyl, C5H5)", "note": "Its own record has doubts.", "ωB97M-V": -25.8, "PW6B95-D3(BJ)": -21.2, "PBE0-D3(BJ)": -21.9, "r²SCAN-D4": -27.7}, {"member": "Hf(N(CH3)2)3Cp + N2H4 → Hf(N(CH3)2)2(NH2NH)Cp + HN(CH3)2 (Cp is cyclopentadienyl, C5H5)", "ωB97M-V": 9.5, "PW6B95-D3(BJ)": 12.1, "PBE0-D3(BJ)": 12.0, "r²SCAN-D4": 6.0}, {"member": "Hf(N(CH3)2)3Cp + Si2H6 → Hf(N(CH3)2)2(SiH3)Cp + SiH3N(CH3)2 (Cp is cyclopentadienyl, C5H5)", "ωB97M-V": 72.4, "PW6B95-D3(BJ)": 53.1, "PBE0-D3(BJ)": 70.5, "r²SCAN-D4": 81.6}, {"member": "Hf(N(CH3)2)3Cp + Si2H6 → HfH(N(CH3)2)2Cp + CH3N(CH3)SiH2SiH3 (Cp is cyclopentadienyl, C5H5)", "ωB97M-V": 23.9, "PW6B95-D3(BJ)": 17.0, "PBE0-D3(BJ)": 24.8, "r²SCAN-D4": 31.1}, {"member": "Hf(N(CH3)2)3Cp + SiH2Cl2 → Hf(N(CH3)2)2CpCl + SiH2ClN(CH3)2 (Cp is cyclopentadienyl, C5H5)", "note": "Its own record has doubts.", "ωB97M-V": -4.4, "PW6B95-D3(BJ)": -15.9, "PBE0-D3(BJ)": -1.6, "r²SCAN-D4": 6.3}, {"member": "Hf(N(CH3)2)3Cp + SiH4 → Hf(N(CH3)2)2(SiH3)Cp + HN(CH3)2 (Cp is cyclopentadienyl, C5H5)", "ωB97M-V": 116.0, "PW6B95-D3(BJ)": 109.5, "PBE0-D3(BJ)": 99.1, "r²SCAN-D4": 111.6}], "agreement": {"margin": 4.0, "all methods": {"on_each_member's_sign": {"agree": 7, "disagree": 1}, "on_each_pair's_order": {"agree": 26, "disagree": 1, "too_close_to_tell": 1}}, "PW6B95-D3(BJ) against ωB97M-V": {"on_each_member's_sign": {"agree": 8, "disagree": 0}, "on_each_pair's_order": {"agree": 27, "disagree": 0, "too_close_to_tell": 1}, "mean_difference": -6.11, "mean_absolute_difference_as_percent_of_the_mean_size": 15.9, "mean_absolute_difference_in_changes_between_members_as_percent_of_their_mean_size": 10.9}, "PBE0-D3(BJ) against ωB97M-V": {"on_each_member's_sign": {"agree": 7, "disagree": 0, "too_close_to_tell": 1}, "on_each_pair's_order": {"agree": 27, "disagree": 0, "too_close_to_tell": 1}, "mean_difference": -2.12, "mean_absolute_difference_as_percent_of_the_mean_size": 12.9, "mean_absolute_difference_in_changes_between_members_as_percent_of_their_mean_size": 12.1}, "r²SCAN-D4 against ωB97M-V": {"on_each_member's_sign": {"agree": 7, "disagree": 1}, "on_each_pair's_order": {"agree": 26, "disagree": 0, "too_close_to_tell": 2}, "mean_difference": 2.19, "mean_absolute_difference_as_percent_of_the_mean_size": 13.6, "mean_absolute_difference_in_changes_between_members_as_percent_of_their_mean_size": 10.8}}}]}